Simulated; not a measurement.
{"reaction": "Ru(chd)(CO)2 + CH4 → RuH(CH3)(chd)(CO)2", "what": "Oxidative addition in the gas: the metal inserts into the C–H bond of CH4.", "abbreviations": {"chd": "1,3-cyclohexadiene, C6H8"}, "about": "One reaction of two uncharged molecules in the gas. The first is a precursor for atomic layer or chemical vapour deposition, a fragment of one or the product of its earlier exchanges, and the other a co-reactant, etchant, by-product or radical that it may meet. Such reactions run where doses overlap, and are only analogues of those on a surface. The reaction was listed by rule, so the same pair may react faster in another way, and its molecules may never have been made. Each is taken as a monomer, though some, such as BH3 and many of Al's, dimerise. Formulas show which atoms are joined, and no multiple bonds.", "method": {"program": "PySCF 2.15.1, in Gaussian basis sets with density fitting. Elements beyond Kr have scalar-relativistic core potentials, and lighter ones no relativity.", "search": "The learned potential OrbMol-v2 searched each molecule's shapes, conformers and spins. It sought the path from random guesses with the bonds half made, and by drawing the free molecules together, and followed each saddle down on both sides. Isomers of one complex are taken to interconvert freely.", "structures": "The lowest few forms of each molecule and the lowest path's saddles were relaxed in ωB97X-D3(BJ), in def2-TZVP with def2-SVP on C and H. So were that path's intermediates, and the reactants' complex and the deepest one where the potential binds them by over 34 kJ/mol, in one whole spin. That functional also gave the harmonic vibrations (by finite differences), the dipoles, the Mayer bond orders and the Hirshfeld charges, whose free atoms are spherical, spin-restricted Hartree–Fock ones.", "energies": "Single points on those structures in def2-TZVPD, with no counterpoise correction. ωB97M-V is the main method, and each molecule has the spin that is lowest in it. Open shells are unrestricted, and so is a singlet saddle, pair's complex or molecule with a partly filled d shell, where ωB97X-D3(BJ) finds that lower. Those states were tested for stability only in that functional, from which the others start. The d⁰ molecules of Cr, Ru and Os were tested too, unless a doubt says otherwise, but are taken as open shells only where all four functionals prefer that by 8 kJ/mol or more, since exact exchange favours it. Other singlet molecules are restricted and untested. r²SCAN has no exact exchange, and usually puts barriers too low. Spin–orbit coupling is left out, but for the levels of free O, OH and halogen atoms, which are from separate first-order PBE0 runs in our DFT code.", "thermal_terms": "Ideal gases at 1 bar, of rigid rotors with unscaled harmonic vibrations, each in one conformer. The entropy of modes under about 100 cm⁻¹ is damped by Grimme's formula. All the methods share these terms.", "rates": "Transition-state theory from the free reactants over each saddle, with Eckart's tunnelling. That is in series with their meeting, as hard spheres 5 Å across, and with the products' parting, by detailed balance with such a meeting (or for a single product, with its falling apart at kT/h). They're forward rates, in the limit of high pressure, with any complex in a steady state. An error of 10 kJ/mol changes one eightfold at 300 °C. The shared entropies' error can be tenfold too, and isn't in the spread."}, "known_errors": ["Against measurements on small molecules, ωB97M-V missed three of our five marks. Its reaction enthalpies are off by 7 kJ/mol on average (8%) in 27 cases with no transition metal, which passed, and by 20 (24%) in 14 with one, which missed. Its 16 rates of abstraction are off threefold on average, which passed. Its 12 other rates are off twentyfold, and their changes between like cases by 106%, which missed. The worst are its only two of transition metals: Ti(NMe2)4 with NH3 is ten million times too slow, for no known reason, and Fe(CO)4 with H2, which changes spin, 20,000 times too fast. Its 20 activation energies are off by 7 kJ/mol (42%), which missed. In that order CCSD(T), which lacks that Ti case, is off by 6%, 16%, elevenfold, eightfold and 21%. Four more cases have no calculated rate. Nearly all the rates are of silanes and germanes, and none is of Mo, W, Ru, Rh or Ir, nor of an exchange between centres, a silylation, an addition to an oxo or a transfer of O.", "In 47 random cases with a rate, most of them small, a separate search from other random starts gave one over ten times higher in 1 (2%), by 300,000 times, and over ten times lower in 2.", "DFT refines only the potential's lowest saddle for a stage, unless that fails. "], "molecules": {"Ru(chd)(CO)2": {"spin": "singlet", "charges_e": ["Ru +0.30"], "dipole_D": 2.56, "symmetry_number": 1}, "CH4": {"spin": "singlet", "reacting_bonds": ["C–H 1.10 Å, order 1.00"], "dipole_D": 0.0, "symmetry_number": 12}, "RuH(CH3)(chd)(CO)2": {"spin": "singlet", "reacting_bonds": ["Ru–C 2.16 Å, order 0.91", "Ru–H 1.61 Å, order 0.74"], "charges_e": ["Ru +0.31"], "dipole_D": 3.35, "symmetry_number": 1}}, "the_parted_bond_in_the_product": "C–H 2.26 Å, order 0.07", "reaction_enthalpy_at_298_K_kJ_mol": {"ωB97M-V": 39.4, "PW6B95-D3(BJ)": 58.0, "PBE0-D3(BJ)": 48.0, "r²SCAN-D4": 45.3, "range": "18.6 kJ/mol, 39% of their mean size", "signs": "agree"}, "of_which_zero_point_kJ_mol": 2.9, "reaction_entropy_at_298_K_J_mol_K": -142.9, "ωB97M-V_reaction_free_energy_at_1_bar_kJ_mol": {"100 °C": 92.8, "200 °C": 107.1, "300 °C": 121.2, "400 °C": 135.0}, "paths": [{"whole_spin": "singlet", "tries": 208, "path": "The lowest found. A lower one may exist.", "stages": [{"saddle_between": "the reactants' complex and the product, by descents on the potential, whose saddle is like this one", "imaginary_mode_cm-1": "740i", "enthalpy_over_the_free_reactants_at_298_K_kJ_mol": {"ωB97M-V": 56.9, "PW6B95-D3(BJ)": 74.8, "PBE0-D3(BJ)": 60.8, "r²SCAN-D4": 60.5, "range": "17.9 kJ/mol, 28% of their mean size", "signs": "agree"}, "of_which_zero_point_kJ_mol": -0.9, "entropy_at_298_K_J_mol_K": -143.6, "parting": ["C–H 1.67 Å, order 0.27"], "forming": ["Ru–C 2.23 Å, order 0.71", "Ru–H 1.59 Å, order 0.62"], "charge_on_the_first_reactants_atoms_e": 0.11, "structure_Å": "Ru 0.00 0.00 0.00; C 0.93 1.08 1.62; H 1.67 0.59 2.25; C -0.47 0.96 1.88; H -0.84 0.37 2.72; C -1.33 1.53 0.88; H -2.39 1.30 0.97; C -1.00 2.89 0.29; H -1.57 3.03 -0.64; H -1.35 3.68 0.98; C 0.51 3.03 0.03; H 0.93 3.87 0.61; H 0.70 3.27 -1.03; C 1.25 1.75 0.39; H 2.30 1.72 0.09; C 1.41 -1.21 -0.42; O 2.27 -1.92 -0.65; C -0.34 0.55 -1.83; O -0.59 0.87 -2.90; C -1.74 -1.37 -0.28; H -2.40 -1.46 0.59; H -0.51 -1.26 0.84; H -2.32 -0.90 -1.08; H -1.47 -2.38 -0.61"}]}], "rates": {"°C": [100, 200, 300, 400], "log10_rate_constant_cm3_per_molecule_and_s": {"ωB97M-V": [-21.8, -20.0, -18.7, -17.9], "PW6B95-D3(BJ)": [-24.3, -21.9, -20.4, -19.3], "PBE0-D3(BJ)": [-22.3, -20.4, -19.1, -18.2], "r²SCAN-D4": [-22.3, -20.4, -19.1, -18.1], "range": [2.5, 1.9, 1.7, 1.4]}, "ωB97M-V_log10_chance_per_collision": [-12.5, -10.8, -9.6, -8.7], "ωB97M-V_limited_at_300_°C_by": "a saddle", "ωB97M-V_tunnelling_factor_at_the_highest_saddle": [1.4, 1.3, 1.2, 1.1]}, "doubts": ["A single product has to lose its energy in collisions, so at a reactor's low pressure the rate can be far lower, or the product may fall apart in another way.", "Some of these results are doubtful; see the notes after them."], "notes_on_the_results": {"doubts": ["In ωB97X-D3(BJ) RuH(CH3)(chd)(CO)2 has a singlet form at least 78 kJ/mol lower, in which a new C–H bond has formed, so it may not last."]}, "run_times": ["search over shapes, conformers and spins, with the learned potential OrbMol-v2, 3 runs (5 to 24 atoms): 9 to 236 s each on 4 vCPUs (AMD EPYC, Intel Xeon).", "ωB97X-D3(BJ) relaxations and vibrations, and single points in four functionals, in PySCF, 2 runs (19 to 24 atoms): 1,998 to 6,389 s each on 8 vCPUs (AMD EPYC).", "ωB97X-D3(BJ) relaxations and vibrations, and single points in four functionals, in PySCF (5 atoms): 15 s on 4 vCPUs (AMD EPYC).", "search for a reaction's path, with the learned potential OrbMol-v2, 2 runs (24 atoms): 1,184 to 1,506 s each on 16 vCPUs (AMD EPYC).", "ωB97X-D3(BJ) saddle search and vibrations, and single points in four functionals, in PySCF (24 atoms): 2,885 s on 8 vCPUs (Intel Xeon)."]}